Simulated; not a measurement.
{"material": "W5Si3", "structure_type": "W5Si3 type", "space_group": "I4/mcm (140)", "method": "Plane-wave PAW DFT, on a perfect, fully ordered crystal. r²SCAN, PBEsol and RPBE each relaxed it at 0 K within its space group, and searched its primitive cell for a lower electronic or magnetic state. Each keeps its own lattice. The main method is r²SCAN, whose lattice and moments any further method takes, with no such search. Spin–orbit coupling is left out unless it's named. The values are thermal means at 295 K over the interpolated bands' Fermi surface, of both spins. ρλ is the resistivity times the mean free path if every state has the same path, and at equal specularity and reflection a lower one usually means that walls and grain boundaries cost less. Its mean is that of the mean conductivity. The ballistic conductance is per area of the named plane. Sheets are counted in the double-zone scheme where the space group sticks bands together. A separate HSE06 run did search for a lower state, and the doubts give its result. These values have no lab check of their own.", "conventional_cell_by_method": {"r²SCAN": {"a_A": 9.6183, "c_A": 4.9405}, "PBEsol": {"a_A": 9.5968, "c_A": 4.9295}, "RPBE": {"a_A": 9.7088, "c_A": 5.0018}}, "primitive_cell_in_r²SCAN": {"vectors_A": [[-4.8092, 4.8092, 2.4702], [4.8092, -4.8092, 2.4702], [4.8092, 4.8092, -2.4702]], "fractional_sites": [["Si", 0.75, 0.75, 0.0], ["Si", 0.25, 0.25, 0.0], ["Si", 0.3322, 0.8322, 0.1643], ["Si", 0.8322, 0.6678, 0.5], ["Si", 0.1678, 0.3322, 0.5], ["Si", 0.6678, 0.1678, 0.8357], ["W", 0.7236, 0.4245, 0.1481], ["W", 0.2764, 0.5755, 0.8519], ["W", 0.75, 0.25, 0.5], ["W", 0.25, 0.75, 0.5], ["W", 0.5755, 0.7236, 0.2991], ["W", 0.4245, 0.2764, 0.7009], ["W", 0.7764, 0.9245, 0.7009], ["W", 0.9245, 0.2236, 0.1481], ["W", 0.0755, 0.7764, 0.8519], ["W", 0.2236, 0.0755, 0.2991]]}, "by_method": {"r²SCAN": {"rho_lambda_1e-16_ohm_m2": {"along a": 14.9, "along c": 17.5, "mean": 15.7}, "ballistic_conductance_1e15_S_m2": {"(001)": 0.427, "(100)": 0.496, "(110)": 0.474, "(101)": 0.455, "(111)": 0.464, "mean over all planes": 0.477}, "area_of_both_spins_per_A2": 19.5, "mean_speed_1e5_m_s": 4.32, "states_per_eV_and_atom": 0.449}, "PBEsol": {"rho_lambda_1e-16_ohm_m2": {"along a": 14.4, "along c": 16.8, "mean": 15.2}, "ballistic_conductance_1e15_S_m2": {"(001)": 0.444, "(100)": 0.515, "(110)": 0.492, "(101)": 0.474, "(111)": 0.482, "mean over all planes": 0.495}, "area_of_both_spins_per_A2": 20.2, "mean_speed_1e5_m_s": 4.05, "states_per_eV_and_atom": 0.496}, "RPBE": {"rho_lambda_1e-16_ohm_m2": {"along a": 15.1, "along c": 17.4, "mean": 15.8}, "ballistic_conductance_1e15_S_m2": {"(001)": 0.427, "(100)": 0.493, "(110)": 0.47, "(101)": 0.456, "(111)": 0.463, "mean over all planes": 0.475}, "area_of_both_spins_per_A2": 19.4, "mean_speed_1e5_m_s": 3.9, "states_per_eV_and_atom": 0.514}, "r²SCAN with spin–orbit coupling": {"rho_lambda_1e-16_ohm_m2": {"along a": 15.9, "along c": 19.3, "mean": 16.9}, "ballistic_conductance_1e15_S_m2": {"(001)": 0.398, "(100)": 0.465, "(110)": 0.446, "(101)": 0.419, "(111)": 0.429, "mean over all planes": 0.444}, "area_of_both_spins_per_A2": 18.1, "mean_speed_1e5_m_s": 3.82, "states_per_eV_and_atom": 0.477}, "LAK": {"rho_lambda_1e-16_ohm_m2": {"along a": 15.1, "along c": 17.5, "mean": 15.8}, "ballistic_conductance_1e15_S_m2": {"(001)": 0.424, "(100)": 0.49, "(110)": 0.467, "(101)": 0.453, "(111)": 0.462, "mean over all planes": 0.474}, "area_of_both_spins_per_A2": 19.3, "mean_speed_1e5_m_s": 4.48, "states_per_eV_and_atom": 0.428}, "TASK": {"rho_lambda_1e-16_ohm_m2": {"along a": 15.2, "along c": 17.9, "mean": 16.0}, "ballistic_conductance_1e15_S_m2": {"(001)": 0.419, "(100)": 0.487, "(110)": 0.463, "(101)": 0.446, "(111)": 0.453, "mean over all planes": 0.467}, "area_of_both_spins_per_A2": 19.0, "mean_speed_1e5_m_s": 4.62, "states_per_eV_and_atom": 0.411}, "HSE06": {"rho_lambda_1e-16_ohm_m2": {"along a": 16.0, "along c": 18.7, "mean": 16.8}, "ballistic_conductance_1e15_S_m2": {"(001)": 0.397, "(100)": 0.464, "(110)": 0.442, "(101)": 0.427, "(111)": 0.435, "mean over all planes": 0.447}, "area_of_both_spins_per_A2": 18.2, "mean_speed_1e5_m_s": 4.99, "states_per_eV_and_atom": 0.36}}, "mean_rho_lambda": {"range_across_methods_as_percent_of_their_mean": 11.0, "over_copper's_in_the_same_functional": {"r²SCAN": 2.39, "PBEsol": 2.32, "RPBE": 2.28, "r²SCAN with spin–orbit coupling": 2.56, "LAK": 2.4, "TASK": 2.44, "HSE06": 2.55}}, "sheets_in_r²SCAN_at_0_K_with_at_least_1_percent_of_the_area": [{"copies": 1, "form": "closed, around holes", "percent_of_the_area": 29.0, "mean_speed_1e5_m_s": 4.92}, {"copies": 1, "form": "open", "percent_of_the_area": 24.0, "mean_speed_1e5_m_s": 4.28}, {"copies": 1, "form": "closed, around electrons", "percent_of_the_area": 17.0, "mean_speed_1e5_m_s": 4.12}, {"copies": 1, "form": "closed, around holes", "percent_of_the_area": 9.9, "mean_speed_1e5_m_s": 4.93}, {"copies": 2, "form": "closed, around electrons", "percent_of_the_area": 10.0, "mean_speed_1e5_m_s": 4.18}, {"copies": 2, "form": "closed, around electrons", "percent_of_the_area": 4.5, "mean_speed_1e5_m_s": 1.44}, {"copies": 4, "form": "closed, around electrons", "percent_of_the_area": 5.5, "mean_speed_1e5_m_s": 3.59}], "percent_of_the_projected_states_within_0.1_eV_of_the_Fermi_level_in_r²SCAN": {"Si s": 1, "Si p": 5, "Si d": 2, "W s": 3, "W p": 3, "W d": 87}, "notes_on_the_results": {"doubts": ["In HSE06 the program warned of a possible lower state, with a gap or unpaired spins, though true metals can get that warning too. A search of the primitive cell found none."]}, "run_times": ["r²SCAN relaxation of the crystal, with a search for lower electronic states, in the DFT code (16 atoms): 45 s on one H200.", "PBEsol relaxation of the crystal, with a search for lower electronic states, in the DFT code (16 atoms): 437 s on 32 vCPUs (Intel Xeon).", "RPBE relaxation of the crystal, with a search for lower electronic states, in the DFT code (16 atoms): 428 s on 32 vCPUs (AMD EPYC).", "r²SCAN Fermi surface, in the DFT code (16 atoms): 59 s on 16 vCPUs (AMD EPYC).", "PBEsol Fermi surface, in the DFT code (16 atoms): 36 s on 16 vCPUs (AMD EPYC).", "RPBE Fermi surface, in the DFT code (16 atoms): 45 s on 16 vCPUs (AMD EPYC).", "r²SCAN with spin–orbit coupling Fermi surface, in the DFT code (16 atoms): 181 s on 16 vCPUs (AMD EPYC).", "LAK Fermi surface, in the DFT code (16 atoms): 55 s on 16 vCPUs (AMD EPYC).", "TASK Fermi surface, in the DFT code (16 atoms): 58 s on 16 vCPUs (AMD EPYC).", "HSE06 Fermi surface, in the DFT code (16 atoms): 139 s on 16 vCPUs (AMD EPYC).", "HSE06 Fermi surface after a search for lower electronic states, in the DFT code (16 atoms): 595 s on 16 vCPUs (AMD EPYC)."]}